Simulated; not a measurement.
{"formula": "Fr2AgGaCl6", "space_group": "Fm-3m", "property": "orbital make-up of the electronic states", "method": {"name": "r²SCAN+rVV10, with Löwdin's projections of the states", "program": "our DFT code", "known_error": "In our tests on 61 crystals, our DFT code and VASP agreed within 0.05 eV on a centre and 1 point on a share nine times in ten, but another choice of orbitals often changes a share by 10 to 60% of itself, and typically moves a centre by 0.1 eV, or by 0.3 for an early metal's d and 0.7 for a metal's p."}, "notes": ["Our DFT code projects the states on free atoms' orbitals, made orthogonal by Löwdin's method, and our own script averages over energy, so counts and shares are approximate.", "A shell's centre is the mean energy of the middle 80% of its filled states, over all its element's atoms, and its marks are the means around their 10% and 90% points. Its count includes its share of the bonds, so a formally empty shell has one too.", "Energies are from the valence-band top, and states are counted down to −12 eV, or −17 for Ga 4s, Ga 4p and Cl 3p. A shell may have gaps between its marks, so its centre is a mean and needn't be a level. Weight in a distant band can pull a mark far out, and the centre too.", "The shares of the highest filled and the lowest empty state are means over any states that are degenerate with them. Those within 0.3 eV can differ, since a flatter band nearby can outweigh that state.", "The values leave out spin–orbit coupling.", "The remaining notes are on the crystal's structure and ground state.", "Nearly all the compounds of Fr from which the hull is built are copies of like elements' compounds, so a missing competing phase is likelier than usual.", "r²SCAN+rVV10 puts Cu's and Ag's filled d levels too high, so such a compound's gap is typically 1 to 2 eV too narrow, and can close."], "caution": "Some of these results are doubtful; see the notes after them.", "values": {"filled_shells": {"Ag 4d": {"electrons_per_atom": 9.9, "centre_eV": -1.79, "lower_mark_eV": -3.1, "upper_mark_eV": -0.5}, "Ga 4s": {"electrons_per_atom": 0.9, "centre_eV": -7.59, "lower_mark_eV": -15.0, "upper_mark_eV": -4.3}, "Ga 4p": {"electrons_per_atom": 1.5, "centre_eV": null, "lower_mark_eV": null, "upper_mark_eV": -2.6}, "Cl 3p": {"electrons_per_atom": 5.6, "centre_eV": -1.94, "lower_mark_eV": -4.4, "upper_mark_eV": -0.8}}, "shares_within_0.3_eV_of_the_valence_band_top_percent": {"Cl 3p": 53, "Ag 4d": 44, "Ga 4p": 1, "the rest": 2}, "shares_within_0.3_eV_of_the_conduction_band_bottom_percent": {"Ga 4s": 37, "Cl 3p": 14, "the rest": 48}, "shares_of_the_highest_filled_state_percent": {"Cl 3p": 55, "Ag 4d": 44, "the rest": 2}, "shares_of_the_lowest_empty_state_percent": {"Ga 4s": 38, "Cl 3p": 10, "the rest": 52}}, "structure": {"cell": {"a": 10.258}, "sites": [["Fr", "8c", 0.25, 0.25, 0.25], ["Ag", "4a", 0, 0, 0], ["Ga", "4b", 0.5, 0.5, 0.5], ["Cl", "24e", 0.2665, 0, 0]], "relaxed_in": "r²SCAN+rVV10", "starting_structure": "a guess, made by putting other elements into another crystal's structure, with its cell estimated from like compounds, by learned potentials and a fit to DFT's volumes"}, "ground_state": {"method": "r²SCAN+rVV10", "program": "our DFT code", "energy_above_hull_meV_per_atom": 18, "magnetic_order": "none"}, "notes_on_the_results": {"notes": ["Part of Ga 4p lies far down, among the s bands, which pull its lower mark down to −14.4 eV, and can pull its centre too, which comes out at −8.18 eV, so neither is given as a value.", "The rest of the states lies in shells that aren't named, such as most elements' outer s, or in no orbital, as between the atoms. At the conduction-band bottom it is so large that the named shells are a poor description. Most metals' empty p shells aren't projected on, so their neighbours' counts and shares take in part of that weight."]}, "run_times": {"this_property": ["Our DFT code, r²SCAN+rVV10 single point with density of states (10 atoms, 5×5×5 k-mesh, 10×10×10 k-mesh for the density of states): 16 s on 16 vCPUs (Intel Xeon)."]}}